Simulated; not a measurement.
{"formula": "SrCa2Au4", "space_group": "Immm", "property": "orbital make-up of the electronic states", "method": {"name": "r²SCAN, with Löwdin's projections of the states", "program": "our DFT code", "known_error": "In our tests on 61 crystals, our DFT code and VASP agreed within 0.05 eV on a centre and 1 point on a share nine times in ten, but another choice of orbitals often changes a share by 10 to 60% of itself, and typically moves a centre by 0.1 eV, or by 0.3 for an early metal's d and 0.7 for a metal's p."}, "notes": ["Our DFT code projects the states on free atoms' orbitals, made orthogonal by Löwdin's method, and our own script averages over energy, so counts and shares are approximate.", "A shell's centre is the mean energy of the middle 80% of its filled states, over all its element's atoms, and its marks are the means around their 10% and 90% points. Its count includes its share of the bonds, so a formally empty shell has one too.", "Energies are from the Fermi level, and states are counted down to −12 eV. A shell may have gaps between its marks, so its centre is a mean and needn't be a level. Weight in a distant band can pull a mark far out, and the centre too.", "Densities of states are of both spins, and are converged to about 5%, except beside narrow peaks and in dips. Those at the Fermi level are averaged over about 0.1 eV, so beside a steep edge they take in its tail.", "The empty d shells of Sr and Ca are projected on for the shares, and not for the counts.", "The d shells of Sr and Ca are wide enough to take in part of the neighbours' states, so their weight at the Fermi level can be too high.", "These states are calculated without spin–orbit coupling, which would split Au 5d."], "caution": "Some of these results are doubtful; see the notes after them.", "values": {"filled_shells": {"Au 5d": {"electrons_per_atom": 9.8, "centre_eV": -4.62, "lower_mark_eV": -5.6, "upper_mark_eV": -3.5}}, "states_at_the_fermi_level_per_eV_per_atom": 0.4, "mean_states_per_eV_per_atom_in_ranges_from_the_fermi_level": {"−1.5 to 0 eV": 0.31, "−0.3 to 0 eV": 0.4, "0 to 0.3 eV": 0.37, "0 to 1.5 eV": 0.57}, "shares_at_the_fermi_level_percent": {"Ca 3d": 23, "Sr 4d": 15, "Au 5d": 5, "the rest": 57}, "states_at_the_fermi_level_per_eV_per_atom_of_its_element": {"Sr 4d": 0.43, "Ca 3d": 0.32, "Au 5d": 0.037}}, "structure": {"cell": {"a": 4.019, "b": 4.485, "c": 19.822}, "sites": [["Sr", "2a", 0, 0, 0], ["Ca", "4j", 0.5, 0, 0.3123], ["Au", "4i", 0, 0, 0.4301], ["Au", "4j", 0.5, 0, 0.1572]], "relaxed_in": "r²SCAN", "starting_structure": "a guess, made by putting other elements into another crystal's structure, and relaxing or resizing it with learned potentials"}, "ground_state": {"method": "r²SCAN", "program": "our DFT code", "energy_above_hull_meV_per_atom": 0, "magnetic_order": "none"}, "notes_on_the_results": {"notes": ["Within 1.5 eV of the Fermi level the density of states, per eV and atom and averaged over about 0.1 eV, is highest (0.75) at +1.00 eV. Within 1.5 eV of the Fermi level it is lowest (0.18) at the lower end of that range.", "The rest of the states lies in shells that aren't named, such as most elements' outer s, or in no orbital, as between the atoms. At the Fermi level it is so large that the named shells are a poor description. Most metals' empty p shells aren't projected on, so their neighbours' counts and shares take in part of that weight."]}, "run_times": {"this_property": ["Our DFT code, r²SCAN single point with density of states, 2 runs (7 atoms, 9×9×9 k-mesh, 17×17×17 k-mesh for the density of states): 36 to 45 s each on 16 vCPUs (AMD EPYC).", "Of these, the runs added for the analysis of the shells (methods run: r²SCAN) used 12 vCPU-minutes.", "Of these, the runs added for the analysis of the Fermi level (methods run: r²SCAN) used 9.6 vCPU-minutes.", "A calculation may also rest on runs that weren't added for it."]}}